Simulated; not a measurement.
{"material": "I4/mmm Gd₂BiO₂(001) on I-42m Cu₂HgSiTe₄(001)", "family": "metals on semiconductors and insulators", "design": {"substrate": "Cu2HgSiTe4", "film": "Gd2BiO2", "fit": 1}, "method": "One abrupt interface between two stoichiometric slabs in vacuum, at 0 K, with the film strained to the substrate. Indices are on the axes of each space group's standard setting. Each crystal was relaxed beforehand in r²SCAN+rVV10 in VASP. The learned potential PET-MAD ranked its faces and endings, and with D3 chose the arrangement, and but for magnetic metals and some other magnets set the film's thinning and inner displacements and each slab's far face, which DFT holds as they are. r²SCAN+rVV10 in our DFT code (PAW, 480 eV, dipole correction) relaxed up to 6 Å on each side of the interface, and the same atoms of each slab alone, for up to three pairs of endings. The values are those of the pair with the highest work of separation less the cost of its two cuts, which is the potential's less what the bare slabs gain in DFT. Band edges are those of the unstrained bulk crystals in HSE06, plus any spin–orbit shift from r²SCAN in VASP, lined up by the atoms' potentials in each slab's middle, and followed to the interface along any field there.", "check_against_measurements": {"summary": "The barriers were compared with published measurements on 249 pairs, whatever face was measured and with a pair's two barriers related by its measured gap, and were 0.45 eV off for electrons and 0.53 for holes (root mean square), with the largest misses on wide gaps. Their differences between two substrates under one metal beat predicting none, though for electrons only narrowly without the gaps of over 5 eV, but those between two metals on one substrate didn't: they were 0.44 eV off against 0.38, though 70% of those measured at 0.2 eV or more had the right sign. The works were compared with those of 62 pairs, mostly from liquid drops on ceramics or glass and then raised by 28% (the median by which the solid metals' calculated surface energies exceed their liquids' measured surface tensions), and were 0.76 J/m² too high on average, most of all on nitrides, SiC and diamond, and their differences were worse than predicting none (1.04 against 0.54 J/m²). The dipole is unchecked. Where two metals' barriers were calculated to differ by 0.65 eV or more, the measured difference was typically a third of that, so a ranking of metals is the calculation's, and may not hold in real contacts. The 25 electron barriers that were calculated at 0.6 eV or less, with 1.5 eV or more for holes, were 0.5 eV too low on average. About a fifth of the library was added after this comparison: most of its magnets, ordered alloys and semimetals, every crystal of over 24 atoms, and those with Pr, Nd or a noble gas. Eleven electron barriers with those metals, seven of them Cr's, were then 0.77 eV off, or 0.43 without Cr on BN, which was 2.2 eV too low. Three more were stopped unfinished.", "properties": {"electron barrier": {"bar": "missed, with an error in a change of substrate of 0.63 eV, against a bar of 0.40 and 1.31 for predicting no change", "least_change_taken_as_resolved": "0.65 eV"}, "hole barrier": {"bar": "missed, with an error in a change of substrate of 0.80 eV, against a bar of 0.40 and 1.71 for predicting no change", "least_change_taken_as_resolved": "0.8 eV"}}, "failed": {"a barrier's change between two metals on one substrate": "an error of 0.44 eV, against a bar of 0.40 and 0.38 for predicting no change", "work of separation": "an error in a change of 1.04 J/m², against a bar of 0.45 and 0.54 for predicting no change"}}, "warnings": ["Spin–orbit coupling may close or invert Cu₂HgSiTe₄'s gap, which these edges don't allow for, so they may be out by a few tenths of an eV.", "The 4f electrons of Gd are held in the core, as for a trivalent atom, by pslibrary's PAW files with an added f projector that was set by agreement with VASP.", "Nothing tests how far the two crystals would react in time, or whether this interface could be grown. Other faces, endings or oxygen contents can give very different values."], "caution": "Some of these results are doubtful; see the notes after them.", "substrate": {"formula": "Cu2HgSiTe4", "space_group": "I-42m", "lattice_lengths_A": [6.121, 6.121, 11.793], "face": "(001)", "cells_in_the_ending": 1, "outer_planes_before_relaxing": "Cu, Te₂ at 1.4 Å, HgSi at 2.9 Å (the cut goes through a plane of Cu₂, and leaves it partly filled, with Cu)", "on_the_relaxed_bare_face": "each element's outermost atom lies at a depth of 0.0 Å for Cu, 0.0 Å for Te, 1.6 Å for Hg and 1.7 Å for Si", "hse06_gap_eV": 0.69, "r2scan_rvv10_gap_without_spin_orbit_coupling_eV": 0.3, "spin_orbit_coupling_included": true, "bare_ionisation_energy_eV": 4.8, "bare_electron_affinity_eV": 4.1}, "film": {"formula": "Gd2BiO2", "space_group": "I4/mmm", "lattice_lengths_A": [3.882, 3.882, 13.511], "face": "(001)", "cells_in_the_ending": 1, "outer_planes_before_relaxing": "Gd, O₂ at 1.1 Å, Gd at 2.3 Å", "on_the_relaxed_bare_face": "each element's outermost atom lies at a depth of 0.0 Å for Gd, 1.0 Å for O and 4.4 Å for Bi", "note": "The lattice lengths are the unstrained crystal's, and the bare levels the strained film's.", "bare_work_function_eV": 4.04}, "fit": "5 cells of Gd₂BiO₂(001) on 2 of Cu₂HgSiTe₄(001), with [120] along [110], in 74.9 Å² and 114 atoms; the film is strained by −0.3% and −0.3% in the plane and +0.3% along its normal", "values": {"electron_barrier_eV": 0.46, "hole_barrier_eV": 0.23, "work_of_separation_J_per_m2": 2.36, "shortest_distance_across_A": 3.18, "interface_dipole_eV": -0.52}, "standard_errors": {"electron_barrier_eV": 0.2, "hole_barrier_eV": 0.2, "interface_dipole_eV": 0.2}, "definitions": {"electron_barrier_eV": "The substrate's conduction edge less the Fermi level.", "hole_barrier_eV": "The Fermi level less the substrate's valence edge.", "work_of_separation_J_per_m2": "The energy to part the interface into two relaxed slabs, with the film still strained.", "shortest_distance_across_A": "The shortest distance between an atom of the substrate and one of the film.", "interface_dipole_eV": "How far joining raises the film's levels against the substrate's, from where a common vacuum level puts them.", "standard_errors": "Rough allowances for tied endings, a field in a slab, charge in r²SCAN's bands or a semimetal's gap on the k-mesh. They aren't statistical, and leave out the method's own error."}, "search": ["the learned potential PET-MAD, with D3's dispersion, relaxed 32 placings of 2 pairs of endings, and has a work of separation of 2.42 J/m² for this one", "Cu₂HgSiTe₄ ends, before relaxing and in one cell of its face, in Cu, Te₂ at 1.4 Å, HgSi at 2.9 Å (the cut goes through a plane of Cu₂, and leaves it partly filled, with Cu)", "Gd₂BiO₂ ends, before relaxing and in one cell of its face, in Gd, O₂ at 1.1 Å, Gd at 2.3 Å", "the potential has no spin, and was given Y in place of Gd"], "other_endings": [], "bonding": "shortest distance across 3.18 Å (Gd–Te, the film's atom first); contacts within 1.17 times their covalent radii and 0.7 Å of both atoms' shortest: Gd–Te 18.7 per nm² at 3.18–3.67 Å, Gd–Cu 4.0 per nm² at 3.33–3.71 Å, Gd–Hg 1.3 per nm² at 3.78 Å", "structure": {"cell_A": [[6.121, 6.121, 0.0], [-6.121, 6.121, 0.0], [0.0, 0.0, 48.0]], "symbols": "Cu Te Te Hg Si Te Te Cu Cu Te Te Hg Si Te Te Cu Cu Te Te Hg Si Te Te Cu Cu Te Te Hg Si Te Te Cu Cu Te Te Hg Si Te Te Cu Cu Te Te Hg Si Te Te Cu Cu Te Te Hg Si Te Te Cu Cu Te Te Hg Si Te Te Cu Bi Gd O O Gd Bi Gd O O Gd Bi Gd O O Gd Bi Gd O O Gd Bi Gd O O Gd Bi Gd O O Gd Bi Gd O O Gd Bi Gd O O Gd Bi Gd O O Gd Bi Gd O O Gd", "substrate_atoms": 64, "positions_from_the_learned_potential_A": [[-3.06, 6.17, 6.52], [1.2, 4.62, 6.55], [-1.15, 7.65, 6.55], [-3.07, 9.17, 8.04], [-0.0, 12.24, 8.21], [4.69, 4.71, 9.76], [-4.7, 7.53, 9.77], [-0.0, 9.18, 11.11], [3.06, 6.12, 11.11], [-1.66, 7.78, 12.47], [1.66, 4.46, 12.47], [0.0, 0.0, 14.06], [3.06, 3.06, 14.06], [1.66, 1.66, 15.66], [4.46, 4.46, 15.66], [-3.06, 6.12, 17.01], [0.0, 3.06, 17.01], [1.4, 4.72, 18.36], [-1.4, 7.52, 18.36], [3.06, 3.06, 19.96], [0.0, 0.0, 19.96], [4.72, 4.72, 21.56], [1.4, 1.4, 21.56], [-0.0, 9.18, 22.91], [3.06, 6.12, 22.91], [-1.93, 8.09, 24.29], [1.46, 4.69, 24.16], [4.37, 5.43, 26.61], [2.86, 3.57, 25.89], [1.09, 2.9, 27.68], [0.55, 11.08, 28.29], [-1.26, 4.01, 27.3], [3.06, 6.17, 6.52], [1.2, 10.75, 6.55], [-1.15, 1.53, 6.55], [3.05, 9.17, 8.04], [-0.0, 6.12, 8.21], [-1.43, 4.71, 9.76], [1.43, 7.53, 9.77], [-0.0, 3.06, 11.11], [-3.06, 6.12, 11.11], [4.46, 7.78, 12.47], [1.66, 10.58, 12.47], [0.0, 6.12, 14.06], [-3.06, 3.06, 14.06], [1.66, 7.78, 15.66], [-1.66, 4.46, 15.66], [3.06, 6.12, 17.01], [0.0, 9.18, 17.01], [1.4, 10.84, 18.36], [-1.4, 1.4, 18.36], [-3.06, 3.06, 19.96], [0.0, 6.12, 19.96], [-1.4, 4.72, 21.56], [1.4, 7.52, 21.56], [-0.0, 3.06, 22.91], [-3.06, 6.12, 22.91], [4.77, 7.4, 24.36], [1.72, 10.47, 24.39], [-1.04, 5.7, 25.3], [-2.29, 3.36, 25.35], [2.5, 7.33, 28.19], [-1.58, 6.33, 28.36], [2.26, 9.64, 27.01], [3.35, 3.73, 41.48], [-0.32, 8.63, 39.02], [-0.93, 10.47, 37.91], [-2.16, 8.02, 37.91], [3.35, 3.73, 36.83], [-0.33, 8.64, 34.62], [2.15, 7.42, 32.43], [-2.17, 8.03, 31.27], [-0.96, 10.45, 31.33], [-0.29, 8.62, 30.23], [2.13, 7.4, 41.48], [4.58, 6.18, 39.02], [3.96, 8.02, 37.91], [2.74, 5.57, 37.91], [2.12, 7.4, 36.83], [4.57, 6.19, 34.62], [0.89, 11.08, 32.44], [2.73, 5.57, 31.28], [3.99, 8.06, 31.32], [4.58, 6.21, 30.29], [-0.32, 2.5, 41.48], [-3.99, 7.4, 39.02], [1.51, 3.12, 37.91], [0.29, 0.67, 37.91], [-0.32, 2.51, 36.83], [-4.0, 7.41, 34.62], [-1.55, 6.2, 32.41], [0.29, 0.7, 31.33], [1.51, 3.14, 31.22], [-4.0, 7.36, 30.2], [-1.54, 6.17, 41.48], [0.9, 4.96, 39.02], [0.29, 6.79, 37.91], [-0.93, 4.35, 37.91], [-1.55, 6.18, 36.83], [0.9, 4.97, 34.62], [3.31, 3.73, 32.4], [-0.93, 4.36, 31.26], [0.31, 6.82, 31.35], [0.87, 5.03, 30.17], [0.91, 11.07, 41.48], [-2.77, 3.73, 39.02], [-3.38, 5.57, 37.91], [1.51, 9.24, 37.91], [0.9, 11.08, 36.83], [-2.77, 3.74, 34.62], [-0.3, 2.56, 32.41], [1.52, 9.25, 31.31], [-3.4, 5.56, 31.34], [-2.79, 3.76, 30.2]], "relaxed_positions_A": [[-3.06, 6.17, 6.52], [1.2, 4.62, 6.55], [-1.15, 7.65, 6.55], [-3.07, 9.17, 8.04], [-0.0, 12.24, 8.21], [4.69, 4.71, 9.76], [-4.7, 7.53, 9.77], [0.0, 9.18, 11.11], [3.06, 6.12, 11.11], [-1.66, 7.78, 12.47], [1.66, 4.46, 12.47], [0.0, 0.0, 14.06], [3.06, 3.06, 14.06], [1.66, 1.66, 15.66], [4.46, 4.46, 15.66], [-3.06, 6.12, 17.01], [0.0, 3.06, 17.01], [1.4, 4.72, 18.36], [-1.4, 7.52, 18.36], [3.06, 3.06, 19.96], [0.0, 0.0, 19.96], [4.72, 4.72, 21.56], [1.4, 1.4, 21.56], [0.0, 9.18, 22.91], [3.06, 6.12, 22.91], [-1.91, 8.07, 24.28], [1.51, 4.64, 24.15], [4.41, 5.46, 26.57], [2.92, 3.56, 25.91], [1.11, 2.88, 27.67], [0.6, 11.06, 28.28], [-1.22, 4.01, 27.28], [3.06, 6.17, 6.52], [1.2, 10.75, 6.55], [-1.15, 1.53, 6.55], [3.05, 9.17, 8.04], [-0.0, 6.12, 8.21], [-1.43, 4.71, 9.76], [1.43, 7.53, 9.77], [0.0, 3.06, 11.11], [-3.06, 6.12, 11.11], [4.46, 7.78, 12.47], [1.66, 10.58, 12.47], [0.0, 6.12, 14.06], [-3.06, 3.06, 14.06], [1.66, 7.78, 15.66], [-1.66, 4.46, 15.66], [3.06, 6.12, 17.01], [0.0, 9.18, 17.01], [1.4, 10.84, 18.36], [-1.4, 1.4, 18.36], [-3.06, 3.06, 19.96], [0.0, 6.12, 19.96], [-1.4, 4.72, 21.56], [1.4, 7.52, 21.56], [0.0, 3.06, 22.91], [-3.06, 6.12, 22.91], [4.74, 7.42, 24.35], [1.72, 10.5, 24.35], [-0.92, 5.69, 25.29], [-2.29, 3.4, 25.34], [2.46, 7.28, 28.17], [-1.57, 6.31, 28.35], [2.29, 9.6, 27.03], [3.36, 3.71, 41.61], [-0.32, 8.62, 39.15], [-0.93, 10.45, 38.03], [-2.15, 8.01, 38.04], [3.35, 3.72, 36.95], [-0.32, 8.63, 34.74], [2.16, 7.4, 32.5], [-2.16, 8.02, 31.32], [-0.96, 10.43, 31.36], [-0.27, 8.6, 30.23], [2.13, 7.39, 41.61], [4.58, 6.17, 39.15], [3.97, 8.01, 38.03], [2.74, 5.56, 38.04], [2.13, 7.39, 36.95], [4.58, 6.18, 34.74], [0.88, 11.06, 32.51], [2.74, 5.55, 31.33], [3.99, 8.04, 31.35], [4.58, 6.18, 30.28], [-0.31, 2.49, 41.61], [-3.99, 7.39, 39.15], [1.52, 3.11, 38.03], [0.3, 0.66, 38.04], [-0.32, 2.49, 36.95], [-3.99, 7.4, 34.74], [-1.54, 6.17, 32.48], [0.29, 0.68, 31.37], [1.51, 3.13, 31.27], [-3.99, 7.35, 30.22], [-1.54, 6.16, 41.61], [0.91, 4.94, 39.15], [0.3, 6.78, 38.03], [-0.93, 4.33, 38.04], [-1.54, 6.17, 36.95], [0.9, 4.95, 34.74], [3.32, 3.71, 32.48], [-0.93, 4.34, 31.3], [0.32, 6.8, 31.4], [0.88, 5.01, 30.17], [0.91, 11.06, 41.61], [-2.76, 3.72, 39.15], [-3.38, 5.56, 38.03], [1.52, 9.23, 38.04], [0.91, 11.06, 36.95], [-2.77, 3.73, 34.74], [-0.3, 2.54, 32.48], [1.52, 9.23, 31.37], [-3.4, 5.54, 31.39], [-2.8, 3.75, 30.2]], "largest_force_eV_per_A": 0.021}, "notes_on_the_results": {"known_limit": "Against measurements of liquid metals on crystals with a gap, this method's works of separation did worse than predicting no change. They are those of ideal, clean faces, and can be many times the measured ones, above all on diamond, SiC and nitrides. Where our DFT code holds a lanthanide's 4f shell in the core, it uses pslibrary's PAW files with an added f projector. That projector was set by agreement with VASP, so a repeat in VASP isn't wholly independent. Our DFT code often warns that a k-mesh, which is shifted off Γ, lacks the crystal's symmetry. For 107 bulk crystals with that warning, the HSE06 gaps were within 0.1 eV of VASP's. Its effect on the slabs is untested. ", "warnings": ["Cu₂HgSiTe₄'s bare levels, and so the dipole, are those of its partly filled plane, and may be far from a real surface's. So may the line-up, where the crystals hardly bond.", "The Fermi level has reached r²SCAN's own valence band, whose carriers hold it back, so the barriers are less sure. The edges are read just behind the relaxed atoms.", "The joined cell has rearranged, moving an atom of Cu in Cu₂HgSiTe₄ by 2.9 Å, and another search could end elsewhere.", "Alone, the slab of Cu₂HgSiTe₄ has rearranged, moving an atom of Cu by 1.3 Å. Its bare levels are that slab's, and the work is measured against it."]}, "run_times": ["structure search with the learned potential PET-MAD and D3 (114 atoms): 211 s on 16 vCPUs (AMD EPYC).", "r²SCAN+rVV10 potentials and edges of a bulk crystal in our DFT code (8 atoms): 10 s on 16 vCPUs (AMD EPYC).", "HSE06 band edges of a bulk crystal in our DFT code (8 atoms): 24 s on 16 vCPUs (AMD EPYC).", "r²SCAN+rVV10 relaxation of a slab in our DFT code, 2 runs (50 to 114 atoms): 185 to 1,974 s each on 16 vCPUs (AMD EPYC, Intel Xeon).", "r²SCAN+rVV10 single point of a slab in our DFT code, 2 runs (50 to 114 atoms): 110 to 888 s each on 16 vCPUs (AMD EPYC).", "r²SCAN+rVV10 relaxation of a slab in our DFT code (64 atoms): 69 s on 16 vCPUs (Intel Xeon).", "r²SCAN+rVV10 single point of a slab in our DFT code (64 atoms): 83 s on 16 vCPUs (AMD EPYC)."]}